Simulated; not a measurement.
{"formula": "BaAl2SiS6", "space_group": "P1", "property": "spontaneous polarisation and its reversal", "method": {"name": "r²SCAN, by the Berry phase along a path from a relaxed non-polar structure, at 0 K", "program": "The DFT code, with our own scripts for that structure, the path, the branch and the barrier", "known_error": "The error of these figures isn't known, since our tests against measurement counted no such run."}, "notes": ["Of six far references that were found, DFT was given only the two that a learned potential, PET-OMat, chose after relaxing each itself. No value here is the potential's.", "References were sought only in the crystal's primitive cell. An antipolar order that needs a larger cell wasn't tried, and could lie far lower, even below the crystal.", "The search can miss a real ferroelectric, as in our tests it did NaNO₂, which reverses by turning its groups.", "The remaining notes are on the crystal's structure and ground state.", "The gap in r²SCAN is typically 20 to 30% too narrow, by our tests."], "caution": "Some of these results are doubtful; see the notes after them.", "values": {"spontaneous_polarisation_μC_per_cm2": null, "switching_barrier_upper_bound_meV_per_atom": null, "polar_well_depth_upper_bound_meV_per_atom": null, "ideal_switching_field_upper_bound_MV_per_cm": null}, "structure": {"cell": {"a": 6.157, "b": 6.241, "c": 6.398, "alpha": 99.28, "beta": 103.82, "gamma": 98.17}, "sites": [["Ba", "1a", 0, 0, 0], ["Al", "1a", 0.5247, 0.3865, 0.8238], ["Al", "1a", 0.7869, 0.5255, 0.4163], ["Si", "1a", 0.3699, 0.8133, 0.556], ["S", "1a", 0.1092, 0.5936, 0.2998], ["S", "1a", 0.2458, 0.1172, 0.5817], ["S", "1a", 0.4219, 0.7231, 0.8681], ["S", "1a", 0.5653, 0.2629, 0.1372], ["S", "1a", 0.6788, 0.858, 0.4637], ["S", "1a", 0.8582, 0.4332, 0.7454]], "relaxed_in": "r²SCAN", "starting_structure": "a guess, made by putting other elements into another crystal's structure, and relaxing or resizing it with learned potentials"}, "ground_state": {"method": "r²SCAN", "program": "dft", "energy_above_hull_meV_per_atom": 0, "magnetic_order": "none"}, "notes_on_the_results": {"notes": ["This run failed a check, so its figures are only in these notes, as calculated, and aren't given as values. The route that was found is so long and so high that it says little of the crystal's own polarisation.", "The polarisation came out as 54.1 μC/cm², along [−0.25 0.02 −1]. The polarisation is the change from the reference, a non-polar structure halfway to the reversed crystal, on the one branch that the Berry phase follows over 10 points of a path from there to the crystal, which are interpolated and not relaxed. It is the charge that this route carries, and one that moves other atoms, or turns whole molecules, can give another size or the opposite sign.", "Relaxed with its symmetry held, the reference has space group P-1, and came out 406 meV per atom above the crystal.", "With its own axes and origin, it has a = 7.023 Å, b = 7.156 Å, c = 7.564 Å, alpha = 115.62°, beta = 92.72° and gamma = 117.51°, with Ba at 1a (0, 0, 0), Al at 2i (0.257, 0.5277, 0.8369), Si at 1g (0, 0.5, 0.5), S at 1c (0, 0.5, 0), S at 1e (0.5, 0.5, 0), S at 2i (0.0916, 0.2473, 0.4925) and S at 2i (0.3121, 0.8171, 0.7657).", "From the reference to the crystal, the crystal's sites move along the polarisation by Ba +1.24, Al1 −0.40, Al2 +1.31, Si +0.64, S1 +0.39, S2 −0.79, S3 +0.28, S4 −0.80, S5 +1.29 and S6 −0.37 Å, measured from the mean of the S atoms. The largest shift in any direction is 1.91 Å, of Ba.", "Barrier to reversal: at most 910 meV per atom, at 44% of the way from the crystal to the reference. The points between the two are interpolated and not relaxed, so the hump may be far smaller or absent on a better path, and another route could be easier. Without the hump, the barrier would be the reference's own height.", "Ideal switching field: at most 378 MV/cm, from the path's steepest slope of the energy against the polarisation, with the whole crystal turning over at once. Real crystals switch at far lower fields, by moving the walls between domains, if they don't break down first.", "The path has a gap at every point that was calculated, and the reference's is 1.85 eV.", "Another reference, in space group C2/m, lies 440 meV per atom above the crystal. It gives no polarisation, since it has no gap, or one under 0.15 eV, in r²SCAN (whose gaps are usually too narrow).", "The search found only far references, which take a large shear, or a shift of over 1.2 Å for some atom or 0.56 Å as a root mean square. A real crystal may well not switch by so long a route.", "A path with a barrier of over 300 meV per atom doesn't show that a field could reverse the crystal."]}, "run_times": {"this_property": ["The learned potential PET-OMat, screening of polarisation-switching paths (10 atoms, 6 paths): 26 s on 4 vCPUs (Intel Xeon).", "r²SCAN relaxation, 5 runs (10 atoms): from 5 s (36 k-points, 2 steps) to 17 s (48 k-points, 17 steps) on 16 vCPUs, summing to 55 s.", "r²SCAN single point (10 atoms, 150 k-points): 8 s on 16 vCPUs (AMD EPYC).", "r²SCAN single point with band energies, 3 runs (10 atoms): from 5 s (150 k-points, bands at 23 k-points) to 11 s (150 k-points, bands at 370 k-points) on 16 vCPUs (AMD EPYC), summing to 23 s.", "r²SCAN single point with band energies, 4 runs (10 atoms): from 12 s (36 k-points, bands at 30 k-points) to 36 s (150 k-points, bands at 15 k-points) on 4 vCPUs, summing to 86 s.", "r²SCAN single point with Berry-phase polarisation, 10 runs (10 atoms, 6×6×6 k-mesh): 8 to 19 s each on 16 vCPUs, summing to 1.9 min.", "Together these used 62 vCPU-minutes."]}}